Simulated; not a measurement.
{"material": "Pnma Pt₂Ge₃(100) on P6₃mc CdS(10-10)", "family": "metals on semiconductors and insulators", "design": {"substrate": "CdS", "film": "Pt2Ge3", "fit": 1}, "method": "One abrupt interface between two stoichiometric slabs in vacuum, at 0 K, with the film strained to the substrate. Indices are on the axes of each space group's standard setting. Each crystal was relaxed beforehand in r²SCAN+rVV10 in VASP. The learned potential PET-MAD ranked its faces and endings, and with D3 chose the arrangement, and but for magnetic metals and some other magnets set the film's thinning and inner displacements and each slab's far face, which DFT holds as they are. r²SCAN+rVV10 in our DFT code (PAW, 480 eV, dipole correction) relaxed up to 6 Å on each side of the interface, and the same atoms of each slab alone, for up to three pairs of endings. The values are those of the pair with the highest work of separation less the cost of its two cuts, which is the potential's less what the bare slabs gain in DFT. That pair's bare film is then compared, by its shape, with a table, made once beforehand, of the substrates that this library's calculations relaxed for the same cut of its face. Here the most like of them lies clearly above the lowest in a cell that tiles this one, of those with no more paired anions. So the film is also started from that lowest slab, strained to fit, and relaxed and run in the same way as the search's. It ends 0.27 J/m² lower, so the work of separation, the film's bare levels and the dipole are that film's. Band edges are those of the unstrained bulk crystals in HSE06, plus any spin–orbit shift, lined up by the atoms' potentials in each slab's middle, and followed to the interface along any field there. The spin–orbit shifts of CdS are from r²SCAN in VASP.", "check_against_measurements": {"summary": "The barriers were compared with published measurements on 249 pairs, whatever face was measured and with a pair's two barriers related by its measured gap, and were 0.45 eV off for electrons and 0.53 for holes (root mean square), with the largest misses on wide gaps. Their differences between two substrates under one metal beat predicting none, though for electrons only narrowly without the gaps of over 5 eV, but those between two metals on one substrate didn't: they were 0.44 eV off against 0.38, though 70% of those measured at 0.2 eV or more had the right sign. The works were compared with those of 62 pairs, mostly from liquid drops on ceramics or glass and then raised by 28% (the median by which the solid metals' calculated surface energies exceed their liquids' measured surface tensions), and were 0.76 J/m² too high on average, most of all on nitrides, SiC and diamond, and their differences were worse than predicting none (1.04 against 0.54 J/m²). The dipole is unchecked. Where two metals' barriers were calculated to differ by 0.65 eV or more, the measured difference was typically a third of that, so a ranking of metals is the calculation's, and may not hold in real contacts. The 25 electron barriers that were calculated at 0.6 eV or less, with 1.5 eV or more for holes, were 0.5 eV too low on average. About a fifth of the library was added after this comparison: most of its magnets, ordered alloys and semimetals, every crystal of over 24 atoms, and those with Pr, Nd or a noble gas. Eleven electron barriers with those metals, seven of them Cr's, were then 0.77 eV off, or 0.43 without Cr on BN, which was 2.2 eV too low. Three more were stopped unfinished.", "properties": {"electron barrier": {"bar": "missed, with an error in a change of substrate of 0.63 eV, against a bar of 0.40 and 1.31 for predicting no change", "least_change_taken_as_resolved": "0.65 eV"}, "hole barrier": {"bar": "missed, with an error in a change of substrate of 0.80 eV, against a bar of 0.40 and 1.71 for predicting no change", "least_change_taken_as_resolved": "0.8 eV"}}, "failed": {"a barrier's change between two metals on one substrate": "an error of 0.44 eV, against a bar of 0.40 and 0.38 for predicting no change", "work of separation": "an error in a change of 1.04 J/m², against a bar of 0.45 and 0.54 for predicting no change"}}, "known_limit": "Against measurements of liquid metals on crystals with a gap, this method's works of separation did worse than predicting no change. They are those of ideal, clean faces, and can be many times the measured ones, above all on diamond, SiC and nitrides.", "warnings": ["Nothing tests how far the two crystals would react in time, or whether this interface could be grown. Other faces, endings or oxygen contents can give very different values."], "caution": "Some of these results are doubtful; see the notes after them.", "substrate": {"formula": "CdS", "space_group": "P6_3mc", "lattice_lengths_A": [4.149, 4.149, 6.761], "face": "(10-10)", "cells_in_the_ending": 1, "outer_planes_before_relaxing": "CdS, CdS at 1.2 Å", "on_the_relaxed_bare_face": "each element's outermost atom lies at a depth of 0.0 Å for S and 0.8 Å for Cd", "hse06_gap_eV": 2.19, "r2scan_rvv10_gap_without_spin_orbit_coupling_eV": 1.59, "spin_orbit_coupling_included": true, "bare_ionisation_energy_eV": 6.74, "bare_electron_affinity_eV": 4.54}, "film": {"formula": "Pt2Ge3", "space_group": "Pnma", "lattice_lengths_A": [16.372, 3.434, 6.205], "face": "(100)", "cells_in_the_ending": 1, "outer_planes_before_relaxing": "Pt, Ge at 1.0 Å, Ge at 1.6 Å, Pt at 2.6 Å", "on_the_relaxed_bare_face": "each element's outermost atom lies at a depth of 0.0 Å for Pt and 0.4 Å for Ge", "note": "The lattice lengths are the unstrained crystal's, and the bare levels the strained film's.", "bare_work_function_eV": 4.6}, "fit": "4 cells of Pt₂Ge₃(100) on 3 of CdS(10-10), with [010] along [0001], in 84.2 Å² and 152 atoms; the film is strained by +0.3% and −1.6% in the plane and +0.8% along its normal", "values": {"electron_barrier_eV": 0.22, "hole_barrier_eV": 1.98, "work_of_separation_J_per_m2": 0.87, "shortest_distance_across_A": 2.36, "interface_dipole_eV": -0.16}, "standard_errors": {"electron_barrier_eV": 0.2, "hole_barrier_eV": 0.2, "interface_dipole_eV": 0.2}, "definitions": {"electron_barrier_eV": "The substrate's conduction edge less the Fermi level.", "hole_barrier_eV": "The Fermi level less the substrate's valence edge.", "work_of_separation_J_per_m2": "The energy to part the interface into two relaxed slabs, with the film still strained.", "shortest_distance_across_A": "The shortest distance between an atom of the substrate and one of the film.", "interface_dipole_eV": "How far joining raises the film's levels against the substrate's, from where a common vacuum level puts them.", "standard_errors": "Rough allowances for tied endings, a field in a slab, charge in r²SCAN's bands or a semimetal's gap on the k-mesh. They aren't statistical, and leave out the method's own error."}, "search": ["the learned potential PET-MAD, with D3's dispersion, relaxed 32 placings of 2 pairs of endings, and has a work of separation of 1.18 J/m² for this one, against its own bare slabs", "CdS ends, before relaxing and in one cell of its face, in CdS, CdS at 1.2 Å", "Pt₂Ge₃ ends, before relaxing and in one cell of its face, in Pt, Ge at 1.0 Å, Ge at 1.6 Å, Pt at 2.6 Å"], "other_endings": ["with Pt₂Ge₃ ending in Ge, Ge at 0.7 Å, Pt₂ at 1.8 Å, Ge at 3.0 Å, the search's own cells rank 0.36 J/m² behind in the same DFT, and that pair was taken no further"], "bonding": "shortest distance across 2.36 Å (Pt–S, the film's atom first); contacts within 1.17 times their covalent radii and 0.7 Å of both atoms' shortest: Pt–S 3.6 per nm² at 2.36–2.76 Å, Ge–S 1.2 per nm² at 2.46 Å, Pt–Cd 4.8 per nm² at 2.67–2.97 Å, Ge–Cd 2.4 per nm² at 2.77–2.78 Å", "structure": {"cell_A": [[0.0, 6.761, 0.0], [-12.448, 0.0, 0.0], [0.0, 0.0, 50.4]], "symbols": "Cd S Cd S Cd S Cd S Cd S Cd S Cd S Cd S Cd S Cd S Cd S Cd S Cd S Cd S Cd S Cd S Cd S Cd S Cd S Cd S Cd S Cd S Cd S Cd S Cd S Cd S Cd S Cd S Cd S Cd S Cd S Cd S Cd S Cd S Cd S Cd S Ge Ge Pt Pt Ge Ge Pt Ge Ge Pt Ge Ge Pt Pt Ge Ge Pt Ge Ge Pt Ge Ge Pt Pt Ge Ge Pt Ge Ge Pt Ge Ge Pt Pt Ge Ge Pt Ge Ge Pt Ge Ge Pt Pt Ge Ge Pt Ge Ge Pt Ge Ge Pt Pt Ge Ge Pt Ge Ge Pt Ge Ge Pt Pt Ge Ge Pt Ge Ge Pt Ge Ge Pt Pt Ge Ge Pt Ge Ge Pt", "substrate_atoms": 72, "positions_from_the_learned_potential_A": [[-6.22, 6.3, 7.69], [-6.22, 4.02, 6.94], [-8.3, 3.36, 8.18], [-8.3, 0.77, 8.33], [-4.15, 6.71, 10.75], [-4.15, 4.18, 10.65], [-6.22, 3.38, 11.87], [-6.22, 0.84, 11.87], [-6.22, 0.0, 14.27], [-6.22, 4.22, 14.27], [-8.3, 3.38, 15.47], [-8.3, 0.84, 15.47], [-4.15, 0.0, 17.86], [-4.15, 4.22, 17.86], [-6.22, 3.38, 19.06], [-6.22, 0.84, 19.06], [-6.22, 0.0, 21.46], [-6.22, 4.22, 21.46], [-8.29, 3.4, 22.71], [-8.31, 0.84, 22.76], [-4.38, 6.63, 24.94], [-4.15, 4.16, 24.88], [-5.97, 3.57, 26.5], [-6.13, 0.98, 26.36], [-2.07, 6.3, 7.69], [-2.07, 4.02, 6.94], [-4.15, 3.36, 8.18], [-4.15, 0.77, 8.33], [-12.45, 6.71, 10.75], [-12.45, 4.18, 10.65], [-2.07, 3.38, 11.87], [-2.07, 0.84, 11.87], [-2.07, 0.0, 14.27], [-2.07, 4.22, 14.27], [-4.15, 3.38, 15.47], [-4.15, 0.84, 15.47], [-0.0, 0.0, 17.86], [-0.0, 4.22, 17.86], [-2.07, 3.38, 19.06], [-2.07, 0.84, 19.06], [-2.07, 0.0, 21.46], [-2.07, 4.22, 21.46], [-4.16, 3.32, 22.51], [-4.17, 0.81, 22.61], [-12.34, 6.66, 24.99], [-12.31, 4.15, 24.99], [-2.03, 3.26, 25.87], [-2.14, 0.74, 25.71], [-10.37, 6.3, 7.69], [-10.37, 4.02, 6.94], [-12.45, 3.36, 8.18], [-12.45, 0.77, 8.33], [-8.3, 6.71, 10.75], [-8.3, 4.18, 10.65], [-10.37, 3.38, 11.87], [-10.37, 0.84, 11.87], [-10.37, 0.0, 14.27], [-10.37, 4.22, 14.27], [-12.45, 3.38, 15.47], [-12.45, 0.84, 15.47], [-8.3, 0.0, 17.86], [-8.3, 4.22, 17.86], [-10.37, 3.38, 19.06], [-10.37, 0.84, 19.06], [-10.37, 0.0, 21.46], [-10.37, 4.22, 21.46], [-12.44, 3.35, 22.57], [-12.43, 0.82, 22.64], [-8.3, 0.1, 25.2], [-8.2, 4.29, 25.19], [-10.36, 3.47, 26.4], [-10.52, 0.86, 26.49], [-5.75, 4.26, 43.46], [-2.71, 5.96, 42.82], [-5.05, 5.95, 41.68], [-1.26, 4.26, 41.55], [-3.5, 4.26, 40.5], [-0.55, 5.95, 39.78], [-4.41, 5.95, 38.8], [-2.12, 5.95, 37.83], [-5.23, 4.27, 37.18], [-1.3, 4.25, 36.19], [-3.67, 4.23, 35.23], [-0.39, 5.94, 34.54], [-4.35, 5.93, 33.49], [-1.86, 4.25, 33.26], [-5.89, 4.24, 32.33], [-2.58, 5.91, 31.55], [-4.95, 5.74, 30.56], [-1.02, 6.14, 29.63], [-4.34, 4.22, 28.68], [-1.94, 4.34, 28.34], [-11.97, 4.26, 43.46], [-8.93, 5.96, 42.82], [-11.27, 5.95, 41.68], [-7.48, 4.26, 41.55], [-9.73, 4.26, 40.5], [-6.78, 5.95, 39.78], [-10.64, 5.95, 38.8], [-8.35, 5.95, 37.83], [-11.46, 4.27, 37.18], [-7.53, 4.25, 36.19], [-9.89, 4.23, 35.23], [-6.61, 5.94, 34.54], [-10.57, 5.93, 33.49], [-8.17, 4.24, 33.28], [-12.03, 4.23, 32.07], [-8.81, 5.94, 31.56], [-11.16, 6.12, 30.52], [-7.25, 5.83, 29.62], [-10.45, 4.24, 29.04], [-8.16, 4.25, 28.05], [-5.75, 0.88, 43.46], [-2.71, 2.58, 42.82], [-5.05, 2.57, 41.68], [-1.26, 0.88, 41.55], [-3.5, 0.88, 40.5], [-0.55, 2.57, 39.78], [-4.41, 2.57, 38.8], [-2.12, 2.57, 37.83], [-5.23, 0.89, 37.18], [-1.3, 0.87, 36.19], [-3.67, 0.85, 35.23], [-0.39, 2.55, 34.54], [-4.35, 2.55, 33.49], [-1.93, 0.88, 33.29], [-5.82, 0.85, 32.12], [-2.59, 2.59, 31.55], [-4.98, 2.73, 30.58], [-1.07, 2.49, 29.57], [-4.06, 0.86, 29.28], [-2.04, 0.87, 28.03], [-11.97, 0.88, 43.46], [-8.93, 2.58, 42.82], [-11.27, 2.57, 41.68], [-7.48, 0.88, 41.55], [-9.73, 0.88, 40.5], [-6.78, 2.57, 39.78], [-10.64, 2.57, 38.8], [-8.35, 2.57, 37.83], [-11.46, 0.89, 37.18], [-7.53, 0.87, 36.19], [-9.89, 0.85, 35.23], [-6.61, 2.55, 34.54], [-10.57, 2.55, 33.49], [-8.09, 0.87, 33.26], [-12.1, 0.87, 32.3], [-8.84, 2.54, 31.54], [-11.18, 2.37, 30.5], [-7.28, 2.64, 29.61], [-10.05, 0.83, 28.89], [-7.79, 0.82, 28.1]], "relaxed_positions_A": [[-6.22, 6.3, 7.69], [-6.22, 4.02, 6.94], [-8.3, 3.36, 8.18], [-8.3, 0.77, 8.33], [-4.15, 6.71, 10.75], [-4.15, 4.18, 10.65], [-6.22, 3.38, 11.87], [-6.22, 0.84, 11.87], [-6.22, 0.0, 14.27], [-6.22, 4.22, 14.27], [-8.3, 3.38, 15.47], [-8.3, 0.84, 15.47], [-4.15, 0.0, 17.86], [-4.15, 4.22, 17.86], [-6.22, 3.38, 19.06], [-6.22, 0.84, 19.06], [-6.22, 0.0, 21.46], [-6.22, 4.22, 21.46], [-8.29, 3.41, 22.75], [-8.31, 0.84, 22.76], [-4.39, 6.63, 24.96], [-4.15, 4.16, 24.87], [-5.93, 3.57, 26.56], [-6.12, 0.98, 26.39], [-2.07, 6.3, 7.69], [-2.07, 4.02, 6.94], [-4.15, 3.36, 8.18], [-4.15, 0.77, 8.33], [-12.45, 6.71, 10.75], [-12.45, 4.18, 10.65], [-2.07, 3.38, 11.87], [-2.07, 0.84, 11.87], [-2.07, 0.0, 14.27], [-2.07, 4.22, 14.27], [-4.15, 3.38, 15.47], [-4.15, 0.84, 15.47], [0.0, 0.0, 17.86], [0.0, 4.22, 17.86], [-2.07, 3.38, 19.06], [-2.07, 0.84, 19.06], [-2.07, 0.0, 21.46], [-2.07, 4.22, 21.46], [-4.16, 3.31, 22.53], [-4.17, 0.81, 22.6], [-12.35, 6.68, 25.03], [-12.34, 4.17, 24.99], [-2.06, 3.23, 25.93], [-2.16, 0.74, 25.69], [-10.37, 6.3, 7.69], [-10.37, 4.02, 6.94], [-12.45, 3.36, 8.18], [-12.45, 0.77, 8.33], [-8.3, 6.71, 10.75], [-8.3, 4.18, 10.65], [-10.37, 3.38, 11.87], [-10.37, 0.84, 11.87], [-10.37, 0.0, 14.27], [-10.37, 4.22, 14.27], [-12.45, 3.38, 15.47], [-12.45, 0.84, 15.47], [-8.3, 0.0, 17.86], [-8.3, 4.22, 17.86], [-10.37, 3.38, 19.06], [-10.37, 0.84, 19.06], [-10.37, 0.0, 21.46], [-10.37, 4.22, 21.46], [-12.44, 3.35, 22.59], [-12.43, 0.82, 22.64], [-8.31, 0.12, 25.22], [-8.18, 4.31, 25.22], [-10.4, 3.53, 26.42], [-10.51, 0.91, 26.48], [-5.74, 4.27, 43.45], [-2.7, 5.97, 42.81], [-5.04, 5.96, 41.67], [-1.25, 4.27, 41.54], [-3.5, 4.27, 40.49], [-0.55, 5.96, 39.77], [-4.41, 5.96, 38.79], [-2.12, 5.96, 37.82], [-5.23, 4.28, 37.17], [-1.3, 4.26, 36.18], [-3.66, 4.24, 35.22], [-0.38, 5.94, 34.53], [-4.34, 5.94, 33.48], [-1.87, 4.25, 33.27], [-5.9, 4.24, 32.34], [-2.58, 5.93, 31.54], [-4.96, 5.74, 30.57], [-0.99, 6.17, 29.64], [-4.28, 4.21, 28.7], [-1.92, 4.4, 28.33], [-11.96, 4.27, 43.45], [-8.93, 5.97, 42.81], [-11.27, 5.96, 41.67], [-7.48, 4.27, 41.54], [-9.72, 4.27, 40.49], [-6.77, 5.96, 39.77], [-10.63, 5.96, 38.79], [-8.34, 5.96, 37.82], [-11.45, 4.28, 37.17], [-7.52, 4.26, 36.18], [-9.88, 4.24, 35.22], [-6.61, 5.94, 34.53], [-10.56, 5.94, 33.48], [-8.17, 4.23, 33.28], [-12.03, 4.24, 32.11], [-8.8, 5.94, 31.56], [-11.15, 6.1, 30.53], [-7.24, 5.81, 29.62], [-10.4, 4.25, 29.08], [-8.19, 4.3, 27.98], [-5.74, 0.89, 43.45], [-2.7, 2.58, 42.81], [-5.04, 2.58, 41.67], [-1.25, 0.89, 41.54], [-3.5, 0.89, 40.49], [-0.55, 2.58, 39.77], [-4.41, 2.58, 38.79], [-2.12, 2.58, 37.82], [-5.23, 0.9, 37.17], [-1.3, 0.88, 36.18], [-3.66, 0.86, 35.22], [-0.38, 2.56, 34.53], [-4.34, 2.56, 33.48], [-1.94, 0.9, 33.28], [-5.83, 0.86, 32.11], [-2.6, 2.6, 31.51], [-5.0, 2.73, 30.58], [-1.05, 2.53, 29.54], [-4.14, 0.87, 29.15], [-1.99, 0.89, 28.04], [-11.96, 0.89, 43.45], [-8.93, 2.58, 42.81], [-11.27, 2.58, 41.67], [-7.48, 0.89, 41.54], [-9.72, 0.89, 40.49], [-6.77, 2.58, 39.77], [-10.63, 2.58, 38.79], [-8.34, 2.58, 37.82], [-11.45, 0.9, 37.17], [-7.52, 0.88, 36.18], [-9.88, 0.86, 35.22], [-6.61, 2.56, 34.53], [-10.56, 2.56, 33.48], [-8.1, 0.88, 33.26], [-12.11, 0.88, 32.3], [-8.83, 2.55, 31.52], [-11.18, 2.4, 30.49], [-7.28, 2.64, 29.53], [-10.07, 0.83, 28.9], [-7.83, 0.77, 28.08]], "largest_force_eV_per_A": 0.056}, "notes_on_the_results": {"warnings": ["The Fermi level has reached r²SCAN's own conduction band, whose carriers hold it back, so the barriers are less sure. The edges are read just behind the relaxed atoms.", "Alone, the slab of Pt₂Ge₃ has rearranged, moving an atom of Pt by 1.9 Å. Its bare levels are that slab's, and the work is measured against it.", "The joined cell is the search's own, and wasn't started again from the lower bare film, so it may not be the lowest. A lower one would have a higher work, and could have another line-up and dipole.", "The comparison with measurements had each search's own bare slabs and joined cell, so it doesn't test a work that is found this way."]}, "run_times": ["structure search with the learned potential PET-MAD and D3 (152 atoms): 213 s on 16 vCPUs (AMD EPYC).", "r²SCAN+rVV10 potentials and edges of a bulk crystal in our DFT code (4 atoms): 5 s on 16 vCPUs (Intel Xeon).", "HSE06 band edges of a bulk crystal in our DFT code (4 atoms): 23 s on 16 vCPUs (Intel Xeon).", "r²SCAN+rVV10 relaxation of a slab in our DFT code, 5 runs (72 to 152 atoms): 88 to 1,263 s each on 16 vCPUs (AMD EPYC).", "r²SCAN+rVV10 single point of a slab in our DFT code, 2 runs (152 atoms): 363 to 450 s each on 60 vCPUs (Intel Xeon).", "r²SCAN+rVV10 single point of a slab in our DFT code, 3 runs (72 to 80 atoms): 121 to 182 s each on 16 vCPUs (AMD EPYC).", "r²SCAN+rVV10 relaxation of the film that starts from the table's slab in our DFT code (80 atoms): 438 s on 16 vCPUs (Intel Xeon).", "r²SCAN+rVV10 single point of the film that starts from the table's slab in our DFT code (80 atoms): 367 s on 16 vCPUs (Intel Xeon).", "HSE06 band edges of CdS, at listed points and over the zone, in our DFT code (4 atoms): 12 s on 16 vCPUs (AMD EPYC)."]}